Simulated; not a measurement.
{"formula": "YSiBO5", "space_group": "P3_1", "property": "elastic stiffness", "method": {"name": "r²SCAN, from the stresses under strains of about 1% with the atoms relaxed, at 0 K", "program": "dft", "known_error": "In our tests of r²SCAN on semiconductors and insulators without moments, the bulk modulus was typically 6% from the measured one (167 crystals), and the shear modulus 4%, mostly too high (57)."}, "notes": ["The constants are the independent ones, in Voigt's notation, with x along a and y in the plane of a and b.", "The first three moduli are a polycrystal's, as Hill's means of Reuss's and Voigt's bounds, and they give the sound speeds and the Debye temperature. The hydrostatic bulk modulus is a single crystal's, in the limit of zero pressure. The minimum conductivity is Cahill's estimate of what vibrations alone would carry in the same solid fully disordered, at high temperature, and isn't the crystal's.", "An elastically stable crystal can still have unstable vibrations.", "The remaining notes are on the crystal's structure and ground state.", "The gap in r²SCAN is typically 20 to 30% too narrow, by our tests."], "caution": "The crystal's structure or ground state is in some doubt; see the notes after the results.", "values": {"bulk_modulus_GPa": 170, "shear_modulus_GPa": 84.8, "young_modulus_GPa": 218, "poisson_ratio": 0.29, "elastically_stable": true, "elastic_constants_GPa": {"C11": 280, "C12": 107, "C13": 115, "C33": 295, "C44": 82.8, "C14": -1.2, "C15": -2.4}, "density_g_per_cm3": 4.12, "hydrostatic_bulk_modulus_GPa": 170, "bulk_modulus_bounds_GPa": [170, 170], "shear_modulus_bounds_GPa": [84.8, 84.9], "universal_anisotropy_index": 0.01, "bulk_over_shear_modulus": 2.0, "young_moduli_along_x_y_z_GPa": [218, 218, 226], "linear_compressibilities_along_x_y_z_per_TPa": [2.05, 2.05, 1.79], "longitudinal_sound_speed_km_per_s": 8.28, "transverse_sound_speed_km_per_s": 4.54, "mean_sound_speed_km_per_s": 5.06, "debye_temperature_K": 689, "minimum_lattice_thermal_conductivity_W_per_m_K": 2.0}, "structure": {"cell": {"a": 6.661, "c": 6.535}, "sites": [["Y", "3a", 0.0011, 0.4217, 0], ["Si", "3a", 0.001, 0.4265, 0.4972], ["B", "3a", 0.1183, 0.1005, 0.3655], ["O", "3a", 0.0749, 0.0149, 0.5719], ["O", "3a", 0.1424, 0.3376, 0.3482], ["O", "3a", 0.1501, 0.613, 0.67], ["O", "3a", 0.359, 0.1615, 0.3066], ["O", "3a", 0.5189, 0.3803, 0.6622]], "relaxed_in": "r²SCAN", "starting_structure": "a guess, made by putting other elements into another crystal's structure, and relaxing or resizing it with learned potentials"}, "ground_state": {"method": "r²SCAN", "program": "dft", "energy_above_hull_meV_per_atom": 18, "magnetic_order": "none"}, "notes_on_the_results": {"notes": ["The remaining notes are on the crystal's structure and ground state.", "Learned potentials relaxed some other structures of this formula and put them higher, and DFT didn't calculate them, so one may still be lower."]}, "run_times": {"this_property": ["r²SCAN relaxation in a fixed cell for the elastic constants, 5 runs (24 atoms, 96 k-points): from 12 s (3 steps) to 40 s (5 steps) on 16 vCPUs (AMD EPYC), summing to 2.6 min."]}}